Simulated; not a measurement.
{"material": "P6₃/mmc YCuO₂(10-10) on Pnma Ca₃AsN(110)", "family": "junctions of semiconductors and insulators", "design": {"substrate": "Ca3AsN", "film": "YCuO2", "fit": 1}, "method": "One abrupt interface between two stoichiometric slabs in vacuum, at 0 K, with the film strained to the substrate. Indices are on the axes of each space group's standard setting. Each crystal was relaxed beforehand in r²SCAN+rVV10 in VASP. The learned potential PET-MAD ranked its faces and endings, and with D3 chose the arrangement, and but for magnetic metals and some other magnets set the film's thinning and inner displacements and each slab's far face, which DFT holds as they are. r²SCAN+rVV10 in our DFT code (PAW, 480 eV, dipole correction) relaxed up to 6 Å on each side of the interface, and the same atoms of each slab alone, for up to three pairs of endings. The values are those of the pair with the highest work of separation less the cost of its two cuts, which is the potential's less what the bare slabs gain in DFT. Band edges are those of the unstrained bulk crystals in HSE06, plus any spin–orbit shift from r²SCAN in VASP, lined up by the atoms' potentials in each slab's middle, and followed to the interface along any field there.", "check_against_measurements": {"summary": "The valence offsets were compared with published measurements on 103 pairs, whatever face was measured, and the conduction offsets on 40, many of them derived from measured gaps. They were 0.91 and 0.93 eV off (root mean square). Half of the valence offsets were within 0.38 eV, but 19 missed by over 1 eV, and the worst by 3.9 eV. Sorted afterwards, those with a face that is said to be made neutral by a partly filled plane, or with a warning of a field, did no better than predicting no change, and those with a gap of over 6 eV were about 1.2 eV off. The work and the dipole are unchecked. About a fifth of the library was added after this comparison: most of its magnets, ordered alloys and semimetals, every crystal of over 24 atoms, and those with Pr, Nd or a noble gas.", "properties": {"valence offset": {"bar": "missed, with a mean error in a change of 0.92 eV, against a bar of 0.35 and 1.76 for predicting no change", "least_change_taken_as_resolved": "0.95 eV"}, "conduction offset": {"bar": "missed, with a mean error in a change of 0.70 eV, against a bar of 0.35 and 1.42 for predicting no change", "least_change_taken_as_resolved": "0.95 eV"}}}, "warnings": ["Nothing tests how far the two crystals would react in time, or whether this interface could be grown. Other faces, endings or oxygen contents can give very different values."], "caution": "Some of these results are doubtful; see the notes after them.", "substrate": {"formula": "Ca3AsN", "space_group": "Pnma", "lattice_lengths_A": [6.69, 9.496, 6.699], "face": "(110)", "cells_in_the_ending": 1, "outer_planes_before_relaxing": "Ca₃As, N₂ at 1.4 Å, Ca₄As at 2.7 Å, Ca₂As at 2.9 Å (the cut goes through a plane of Ca₆As₂, and leaves it partly filled, with Ca₃As)", "on_the_relaxed_bare_face": "each element's outermost atom lies at a depth of 0.0 Å for Ca, 0.0 Å for As and 1.2 Å for N", "hse06_gap_eV": 1.63, "r2scan_rvv10_gap_without_spin_orbit_coupling_eV": 1.2, "spin_orbit_coupling_included": true, "bare_ionisation_energy_eV": 2.6, "bare_electron_affinity_eV": 0.97}, "film": {"formula": "YCuO2", "space_group": "P6_3/mmc", "lattice_lengths_A": [3.519, 3.519, 11.347], "face": "(10-10)", "cells_in_the_ending": 1, "outer_planes_before_relaxing": "CuO₂, Y₂ at 1.0 Å, CuO₂ at 2.0 Å", "on_the_relaxed_bare_face": "each element's outermost atom lies at a depth of 0.0 Å for O, 0.1 Å for Cu and 1.0 Å for Y", "note": "The lattice lengths are the unstrained crystal's, and the bare levels the strained film's.", "hse06_gap_eV": 3.93, "r2scan_rvv10_gap_without_spin_orbit_coupling_eV": 2.94, "spin_orbit_coupling_included": true, "bare_ionisation_energy_eV": 5.77, "bare_electron_affinity_eV": 1.85}, "fit": "2 cells of YCuO₂(10-10) on 1 of Ca₃AsN(110), with [1-210] along [001], in 77.8 Å² and 186 atoms; the film is strained by +2.4% and −4.8% in the plane and +0.5% along its normal", "values": {"valence_offset_eV": -2.28, "conduction_offset_eV": 0.02, "work_of_separation_J_per_m2": 1.12, "shortest_distance_across_A": 1.83, "interface_dipole_eV": 0.89, "alignment": "between types I and II, as the two conduction edges are nearly level"}, "standard_errors": {}, "definitions": {"valence_offset_eV": "The film's valence edge less the substrate's.", "conduction_offset_eV": "The film's conduction edge less the substrate's.", "work_of_separation_J_per_m2": "The energy to part the interface into two relaxed slabs, with the film still strained.", "shortest_distance_across_A": "The shortest distance between an atom of the substrate and one of the film.", "interface_dipole_eV": "How far joining raises the film's levels against the substrate's, from where a common vacuum level puts them."}, "search": ["the learned potential PET-MAD, with D3's dispersion, relaxed 32 placings of 2 pairs of endings, and has a work of separation of 1.25 J/m² for this one", "Ca₃AsN ends, before relaxing and in one cell of its face, in Ca₃As, N₂ at 1.4 Å, Ca₄As at 2.7 Å, Ca₂As at 2.9 Å (the cut goes through a plane of Ca₆As₂, and leaves it partly filled, with Ca₃As)", "YCuO₂ ends, before relaxing and in one cell of its face, in CuO₂, Y₂ at 1.0 Å, CuO₂ at 2.0 Å"], "other_endings": ["in the same DFT with Ca₃AsN ending in Ca₂As, Ca at 0.3 Å, N₂ at 1.4 Å, Ca₄As at 2.7 Å (the cut goes through a plane of Ca₅As₂, and leaves it partly filled, with Ca₂As), which ranks 0.37 J/m² behind: valence offset −2.15 eV, conduction offset +0.14 eV, dipole +0.83 eV and work of separation 0.82 J/m², with a bare ionisation energy of 2.79 eV for Ca₃AsN and O–Ca nearest across (its joined cell's furthest atom, of Ca, moved 1.14 Å; less sure, for states deep in a bare slab's gap)"], "bonding": "shortest distance across 1.83 Å (Cu–N, the film's atom first); contacts within 1.17 times their covalent radii and 0.7 Å of both atoms' shortest: Cu–N 1.3 per nm² at 1.83 Å, O–Ca 3.9 per nm² at 2.22–2.40 Å, Y–As 2.6 per nm² at 3.03–3.50 Å, Cu–Ca 1.3 per nm² at 3.58 Å", "structure": {"cell_A": [[6.699, 0.0, 0.0], [0.0, 11.616, 0.0], [0.0, 0.0, 56.0]], "symbols": "Ca Ca As Ca N N Ca As Ca Ca Ca Ca As Ca N N Ca As Ca Ca Ca Ca As Ca N N Ca As Ca Ca Ca Ca As Ca N N Ca As Ca Ca Ca Ca As Ca N N Ca As Ca Ca Ca Ca As Ca N N Ca As Ca Ca Ca Ca As Ca N N Ca As Ca Ca Ca Ca As Ca N N Ca As Ca Ca Ca Ca As Ca N N Ca As Ca Ca Cu O O Y Y Cu O O Cu O O Y Y Cu O O Cu O O Y Y Cu O O Cu O O Y Y Cu O O Cu O O Y Y Cu O O Cu O O Y Y Cu O O Cu O O Y Y Cu O O Cu O O Y Y Cu O O Cu O O Y Y Cu O O Cu O O Y Y Cu O O Cu O O Y Y Cu O O Cu O O Y Y Cu O O", "substrate_atoms": 90, "positions_from_the_learned_potential_A": [[6.29, 2.01, 6.6], [1.98, 11.05, 6.77], [3.22, 2.03, 6.64], [2.18, 4.77, 6.56], [0.11, 0.19, 7.78], [3.35, 5.87, 7.92], [5.16, 6.95, 8.53], [3.2, 9.72, 9.22], [4.7, 0.66, 8.97], [3.8, 3.95, 9.11], [0.17, 9.96, 9.3], [1.47, 1.48, 9.23], [0.13, 4.13, 9.05], [1.93, 6.86, 9.35], [3.4, 2.0, 10.51], [6.63, 7.85, 10.34], [4.77, 8.71, 11.55], [0.01, 0.04, 11.82], [5.23, 2.65, 11.79], [6.44, 5.83, 11.66], [3.11, 0.06, 11.83], [1.87, 3.23, 11.87], [3.34, 5.93, 11.87], [1.48, 8.76, 12.06], [0.0, 3.94, 13.17], [3.35, 9.75, 13.17], [5.22, 10.73, 14.28], [3.36, 1.95, 14.47], [4.82, 4.65, 14.47], [3.58, 7.79, 14.51], [0.23, 2.01, 14.56], [1.48, 5.15, 14.6], [0.01, 7.85, 14.61], [1.87, 10.68, 14.8], [3.35, 5.86, 15.91], [0.0, 0.06, 15.91], [4.82, 1.04, 17.01], [6.69, 3.87, 17.2], [5.22, 6.57, 17.21], [6.47, 9.71, 17.25], [3.12, 3.94, 17.3], [1.87, 7.08, 17.34], [3.34, 9.78, 17.34], [1.48, 1.0, 17.53], [0.0, 7.79, 18.64], [3.35, 1.98, 18.64], [5.22, 2.97, 19.75], [3.36, 5.8, 19.94], [4.82, 8.5, 19.94], [3.58, 0.03, 19.98], [0.23, 5.87, 20.03], [1.48, 9.01, 20.07], [0.01, 0.09, 20.08], [1.87, 2.92, 20.27], [3.35, 9.72, 21.38], [0.0, 3.91, 21.38], [4.82, 4.9, 22.48], [6.69, 7.73, 22.67], [5.22, 10.43, 22.68], [6.47, 1.95, 22.72], [3.12, 7.79, 22.77], [1.87, 10.93, 22.81], [3.34, 2.02, 22.81], [1.48, 4.85, 23.0], [0.0, 0.03, 24.11], [3.35, 5.84, 24.11], [5.22, 6.82, 25.22], [3.38, 9.65, 25.24], [4.75, 0.69, 25.39], [3.56, 3.89, 25.42], [0.3, 9.77, 25.62], [1.39, 1.31, 25.55], [6.69, 3.98, 25.45], [1.9, 6.87, 25.76], [3.26, 1.92, 26.78], [0.05, 7.81, 27.0], [4.64, 8.67, 27.75], [6.56, 11.54, 28.08], [5.14, 2.63, 28.05], [6.53, 5.68, 28.04], [2.96, 11.6, 28.22], [1.93, 3.34, 28.28], [3.52, 5.79, 27.94], [1.19, 8.79, 28.99], [6.56, 3.85, 29.47], [3.32, 9.54, 29.41], [4.67, 10.79, 30.8], [3.47, 1.96, 30.59], [4.64, 4.68, 30.56], [0.38, 1.84, 30.48], [2.3, 4.07, 49.39], [2.29, 5.88, 49.44], [2.29, 2.26, 49.44], [3.96, 6.8, 48.48], [3.97, 1.35, 48.48], [5.64, 9.88, 47.39], [5.64, 8.06, 47.49], [5.65, 0.09, 47.49], [3.97, 4.07, 46.47], [3.96, 5.9, 46.45], [3.97, 2.25, 46.45], [2.29, 7.02, 45.45], [2.29, 1.13, 45.45], [3.97, 9.88, 44.4], [3.96, 8.06, 44.4], [3.97, 0.08, 44.39], [2.29, 4.07, 43.42], [2.29, 5.89, 43.43], [2.29, 2.25, 43.42], [3.96, 6.98, 42.38], [3.97, 1.17, 42.38], [5.64, 9.88, 41.34], [5.64, 8.06, 41.33], [5.64, 0.08, 41.33], [3.97, 4.07, 40.36], [3.96, 5.89, 40.36], [3.97, 2.25, 40.36], [2.29, 6.98, 39.32], [2.29, 1.17, 39.32], [3.97, 9.88, 38.28], [3.96, 8.06, 38.27], [3.97, 0.08, 38.27], [2.3, 4.11, 37.31], [2.3, 5.93, 37.26], [2.29, 2.3, 37.34], [3.99, 6.98, 36.24], [3.92, 1.18, 36.32], [5.7, 9.88, 35.35], [5.67, 8.06, 35.13], [5.66, 0.09, 35.38], [3.96, 4.03, 34.29], [4.04, 5.87, 34.27], [3.87, 2.19, 34.27], [2.36, 6.92, 33.12], [2.3, 0.84, 33.19], [3.76, 8.08, 30.44], [4.12, 6.74, 31.68], [3.99, 11.18, 32.84], [5.65, 4.07, 49.39], [5.64, 5.88, 49.44], [5.64, 2.26, 49.44], [0.61, 6.8, 48.48], [0.62, 1.35, 48.48], [2.29, 9.88, 47.39], [2.29, 8.06, 47.49], [2.3, 0.09, 47.49], [0.62, 4.07, 46.47], [0.61, 5.9, 46.45], [0.62, 2.25, 46.45], [5.64, 7.02, 45.45], [5.64, 1.13, 45.45], [0.62, 9.88, 44.4], [0.61, 8.06, 44.4], [0.62, 0.08, 44.39], [5.64, 4.07, 43.42], [5.64, 5.89, 43.43], [5.64, 2.25, 43.42], [0.61, 6.98, 42.38], [0.62, 1.17, 42.38], [2.29, 9.88, 41.34], [2.29, 8.06, 41.33], [2.29, 0.08, 41.33], [0.62, 4.07, 40.36], [0.61, 5.89, 40.36], [0.62, 2.25, 40.36], [5.64, 6.98, 39.32], [5.64, 1.17, 39.32], [0.62, 9.88, 38.28], [0.61, 8.06, 38.27], [0.62, 0.08, 38.27], [5.63, 4.11, 37.3], [5.68, 5.93, 37.25], [5.61, 2.29, 37.32], [0.64, 7.0, 36.25], [0.61, 1.28, 36.28], [2.24, 9.84, 35.26], [2.32, 8.01, 35.05], [2.22, 0.05, 35.31], [0.61, 4.0, 34.08], [0.64, 5.85, 34.04], [0.61, 2.17, 34.12], [5.73, 7.08, 33.17], [5.51, 0.97, 33.4], [0.61, 9.86, 32.12], [0.72, 8.04, 32.1], [0.39, 0.08, 32.07]], "relaxed_positions_A": [[6.29, 2.01, 6.6], [1.98, 11.05, 6.77], [3.22, 2.03, 6.64], [2.18, 4.77, 6.56], [0.11, 0.19, 7.78], [3.35, 5.87, 7.92], [5.16, 6.95, 8.53], [3.2, 9.72, 9.22], [4.7, 0.66, 8.97], [3.8, 3.95, 9.11], [0.17, 9.96, 9.3], [1.47, 1.48, 9.23], [0.13, 4.13, 9.05], [1.93, 6.86, 9.35], [3.4, 2.0, 10.51], [6.63, 7.85, 10.34], [4.77, 8.71, 11.55], [0.01, 0.04, 11.82], [5.23, 2.65, 11.79], [6.44, 5.83, 11.66], [3.11, 0.06, 11.83], [1.87, 3.23, 11.87], [3.34, 5.93, 11.87], [1.48, 8.76, 12.06], [0.0, 3.94, 13.17], [3.35, 9.75, 13.17], [5.22, 10.73, 14.28], [3.36, 1.95, 14.47], [4.82, 4.65, 14.47], [3.58, 7.79, 14.51], [0.23, 2.01, 14.56], [1.48, 5.15, 14.6], [0.01, 7.85, 14.61], [1.87, 10.68, 14.8], [3.35, 5.86, 15.91], [0.0, 0.06, 15.91], [4.82, 1.04, 17.01], [6.69, 3.87, 17.2], [5.22, 6.57, 17.21], [6.47, 9.71, 17.25], [3.12, 3.94, 17.3], [1.87, 7.08, 17.34], [3.34, 9.78, 17.34], [1.48, 1.0, 17.53], [0.0, 7.79, 18.64], [3.35, 1.98, 18.64], [5.22, 2.97, 19.75], [3.36, 5.8, 19.94], [4.82, 8.5, 19.94], [3.58, 0.03, 19.98], [0.23, 5.87, 20.03], [1.48, 9.01, 20.07], [0.01, 0.09, 20.08], [1.87, 2.92, 20.27], [3.35, 9.72, 21.38], [0.0, 3.91, 21.38], [4.82, 4.9, 22.48], [6.69, 7.73, 22.67], [5.22, 10.43, 22.68], [6.47, 1.95, 22.72], [3.12, 7.79, 22.77], [1.87, 10.93, 22.81], [3.34, 2.02, 22.81], [1.48, 4.85, 23.0], [0.0, 0.03, 24.11], [3.35, 5.84, 24.11], [5.22, 6.82, 25.22], [3.37, 9.65, 25.31], [4.75, 0.7, 25.36], [3.56, 3.89, 25.42], [0.28, 9.76, 25.57], [1.4, 1.3, 25.55], [6.7, 3.96, 25.48], [1.92, 6.87, 25.74], [3.28, 1.92, 26.83], [0.05, 7.79, 26.99], [4.69, 8.69, 27.79], [6.58, 11.51, 28.11], [5.2, 2.61, 28.01], [6.54, 5.66, 28.0], [3.02, 11.6, 28.22], [1.99, 3.35, 28.29], [3.52, 5.82, 27.99], [1.27, 8.76, 28.85], [6.58, 3.82, 29.48], [3.37, 9.53, 29.49], [4.69, 10.78, 30.86], [3.52, 1.97, 30.66], [4.65, 4.68, 30.54], [0.39, 1.79, 30.45], [2.29, 4.08, 49.41], [2.28, 5.88, 49.46], [2.29, 2.26, 49.46], [3.96, 6.8, 48.5], [3.96, 1.35, 48.5], [5.64, 9.88, 47.41], [5.63, 8.06, 47.51], [5.64, 0.09, 47.51], [3.96, 4.08, 46.49], [3.96, 5.9, 46.47], [3.96, 2.25, 46.48], [2.28, 7.02, 45.47], [2.29, 1.14, 45.47], [3.96, 9.88, 44.42], [3.96, 8.07, 44.42], [3.96, 0.09, 44.42], [2.28, 4.08, 43.44], [2.28, 5.9, 43.45], [2.29, 2.26, 43.45], [3.96, 6.98, 42.4], [3.96, 1.17, 42.4], [5.63, 9.88, 41.36], [5.63, 8.07, 41.36], [5.64, 0.09, 41.35], [3.96, 4.08, 40.38], [3.96, 5.9, 40.39], [3.96, 2.26, 40.38], [2.28, 6.98, 39.34], [2.29, 1.17, 39.34], [3.96, 9.88, 38.3], [3.96, 8.07, 38.29], [3.96, 0.09, 38.29], [2.31, 4.12, 37.33], [2.29, 5.94, 37.29], [2.29, 2.3, 37.38], [3.97, 7.0, 36.26], [3.91, 1.15, 36.32], [5.69, 9.9, 35.32], [5.65, 8.08, 35.17], [5.66, 0.11, 35.39], [3.93, 4.04, 34.36], [4.02, 5.87, 34.34], [3.84, 2.21, 34.33], [2.34, 6.89, 33.12], [2.3, 0.84, 33.2], [3.76, 8.07, 30.52], [4.11, 6.68, 31.73], [4.0, 11.2, 32.93], [5.64, 4.08, 49.41], [5.63, 5.88, 49.46], [5.64, 2.26, 49.46], [0.61, 6.8, 48.5], [0.61, 1.35, 48.5], [2.29, 9.88, 47.41], [2.28, 8.06, 47.51], [2.29, 0.09, 47.51], [0.61, 4.08, 46.49], [0.61, 5.9, 46.47], [0.61, 2.25, 46.48], [5.63, 7.02, 45.47], [5.64, 1.14, 45.47], [0.61, 9.88, 44.42], [0.61, 8.07, 44.42], [0.61, 0.09, 44.42], [5.63, 4.08, 43.44], [5.63, 5.9, 43.45], [5.64, 2.26, 43.45], [0.61, 6.98, 42.4], [0.61, 1.17, 42.4], [2.28, 9.88, 41.36], [2.28, 8.07, 41.36], [2.29, 0.09, 41.35], [0.61, 4.08, 40.38], [0.61, 5.9, 40.39], [0.61, 2.26, 40.38], [5.63, 6.98, 39.34], [5.64, 1.17, 39.34], [0.61, 9.88, 38.3], [0.61, 8.07, 38.29], [0.61, 0.09, 38.29], [5.61, 4.11, 37.32], [5.66, 5.93, 37.29], [5.59, 2.29, 37.36], [0.63, 7.0, 36.24], [0.61, 1.3, 36.29], [2.23, 9.84, 35.25], [2.31, 8.01, 35.07], [2.2, 0.04, 35.36], [0.61, 4.02, 34.18], [0.62, 5.86, 34.11], [0.61, 2.2, 34.19], [5.7, 7.09, 33.2], [5.5, 1.05, 33.39], [0.62, 9.87, 32.19], [0.7, 8.06, 32.21], [0.39, 0.09, 32.13]], "largest_force_eV_per_A": 0.023}, "notes_on_the_results": {"warnings": ["Ca₃AsN's bare levels, and so the dipole, are those of its partly filled plane, and may be far from a real surface's. So may the line-up, where the crystals hardly bond.", "The joined cell has rearranged, moving an atom of Cu in YCuO₂ by 2.5 Å, and another search could end elsewhere.", "The crystals have begun to react or mix, and the values include that. These atoms have lost at least half of their shortest bonds to their own crystal, and are bonded to the other: 1 Cu of YCuO₂ (from O to N) and 1 O of YCuO₂ (from Cu to Ca)."]}, "run_times": ["structure search with the learned potential PET-MAD and D3 (186 atoms): 419 s on 16 vCPUs (AMD EPYC).", "r²SCAN+rVV10 potentials and edges of a bulk crystal in our DFT code, 2 runs (8 to 20 atoms): 6 to 7 s each on 16 vCPUs (AMD EPYC).", "HSE06 band edges of a bulk crystal in our DFT code (20 atoms): 8 s on 60 vCPUs (AMD EPYC).", "HSE06 band edges of a bulk crystal in our DFT code (8 atoms): 12 s on 16 vCPUs (AMD EPYC).", "r²SCAN+rVV10 relaxation of a slab in our DFT code, 5 runs (90 to 186 atoms): 125 to 4,658 s each on 16 vCPUs (Intel Xeon).", "r²SCAN+rVV10 single point of a slab in our DFT code, 5 runs (90 to 186 atoms): 74 to 1,127 s each on 16 vCPUs (Intel Xeon)."]}